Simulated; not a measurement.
{"series": "Guests on sites of Al at the coherent twin boundary on (1 1 1) in L1₂ Al3Sc", "what_changes": "the guest", "about": "These values are gathered from the members' own records, and the series may have further members that aren't given here. A pair of members is compared in the methods that have both. The methods disagree on it if two put it in opposite orders, each by more than any stated margin, and it's otherwise too close to tell if one is within that margin. Signs are counted likewise. A percentage is null where the mean size is within the margin. Agreement between methods doesn't show that they're right.", "quantities": [{"quantity": "the segregation energy on the site nearest the fault's middle, in eV", "methods_and_checks": ["Each energy is against a site far from the fault, and is negative where the fault binds the guest. r²SCAN relaxed a member in the DFT code, with plane waves and PAW, and any other functional is a single point on that structure, scaled to its own volume but for HSE06 and TASK. These segregation energies haven't been checked against measurements."], "members": [{"member": "Ti on a site of Al", "r2SCAN": -0.042, "PBEsol": -0.045, "RPBE": -0.035}, {"member": "Cr on a site of Al", "r2SCAN": -0.07, "PBEsol": -0.1, "RPBE": -0.073}, {"member": "Mn on a site of Al", "note": "In PBEsol the largest moments at the main sites are 2.9, 2.76 and 2.87 μB, unlike r²SCAN's, so its energies are of another magnetic state.", "r2SCAN": -0.05, "PBEsol": -0.09, "RPBE": -0.048}, {"member": "Fe on a site of Al", "r2SCAN": -0.08, "PBEsol": -0.131, "RPBE": -0.094}, {"member": "Co on a site of Al", "note": "In PBEsol the largest moments at the main sites are 0, 0 and 0 μB, unlike r²SCAN's, so its energies are of another magnetic state. In RPBE the largest moments at the main sites are 0.78, 0.51 and 0.89 μB, unlike r²SCAN's, so its energies are of another magnetic state.", "r2SCAN": -0.148, "PBEsol": -0.195, "RPBE": -0.171}, {"member": "Zr on a site of Al", "r2SCAN": 0.007, "PBEsol": 0.022, "RPBE": 0.039}, {"member": "Hf on a site of Al", "r2SCAN": 0.026, "PBEsol": 0.028, "RPBE": 0.046}], "agreement": {"margin": 0.01, "all methods": {"on_each_member's_sign": {"agree": 6, "disagree": 0, "too_close_to_tell": 1}, "on_each_pair's_order": {"agree": 17, "disagree": 0, "too_close_to_tell": 4}}, "PBEsol against r2SCAN": {"on_each_member's_sign": {"agree": 6, "disagree": 0, "too_close_to_tell": 1}, "on_each_pair's_order": {"agree": 17, "disagree": 0, "too_close_to_tell": 4}, "mean_difference": -0.022, "mean_absolute_difference_as_percent_of_the_mean_size": 44.4, "mean_absolute_difference_in_changes_between_members_as_percent_of_their_mean_size": 46.0}, "RPBE against r2SCAN": {"on_each_member's_sign": {"agree": 6, "disagree": 0, "too_close_to_tell": 1}, "on_each_pair's_order": {"agree": 18, "disagree": 0, "too_close_to_tell": 3}, "mean_difference": 0.003, "mean_absolute_difference_as_percent_of_the_mean_size": 23.9, "mean_absolute_difference_in_changes_between_members_as_percent_of_their_mean_size": 33.6}}}, {"quantity": "the segregation energy on the next site, 2.3 Å from the fault's middle, in eV", "methods_and_checks": ["Each energy is against a site far from the fault, and is negative where the fault binds the guest. r²SCAN relaxed a member in the DFT code, with plane waves and PAW, and any other functional is a single point on that structure, scaled to its own volume but for HSE06 and TASK. These segregation energies haven't been checked against measurements."], "members": [{"member": "Ti on a site of Al", "r2SCAN": -0.073, "PBEsol": -0.088, "RPBE": -0.067}, {"member": "Cr on a site of Al", "r2SCAN": 0.005, "PBEsol": -0.02, "RPBE": -0.002}, {"member": "Mn on a site of Al", "note": "In PBEsol the largest moments at the main sites are 2.9, 2.76 and 2.87 μB, unlike r²SCAN's, so its energies are of another magnetic state.", "r2SCAN": -0.011, "PBEsol": -0.02, "RPBE": -0.01}, {"member": "Fe on a site of Al", "r2SCAN": -0.01, "PBEsol": 0.001, "RPBE": 0.003}, {"member": "Co on a site of Al", "note": "In PBEsol the largest moments at the main sites are 0, 0 and 0 μB, unlike r²SCAN's, so its energies are of another magnetic state. In RPBE the largest moments at the main sites are 0.78, 0.51 and 0.89 μB, unlike r²SCAN's, so its energies are of another magnetic state.", "r2SCAN": 0.014, "PBEsol": 0.043, "RPBE": 0.036}, {"member": "Zr on a site of Al", "r2SCAN": -0.095, "PBEsol": -0.081, "RPBE": -0.07}, {"member": "Hf on a site of Al", "r2SCAN": -0.106, "PBEsol": -0.092, "RPBE": -0.081}], "agreement": {"margin": 0.01, "all methods": {"on_each_member's_sign": {"agree": 4, "disagree": 0, "too_close_to_tell": 3}, "on_each_pair's_order": {"agree": 15, "disagree": 1, "too_close_to_tell": 5}}, "PBEsol against r2SCAN": {"on_each_member's_sign": {"agree": 5, "disagree": 0, "too_close_to_tell": 2}, "on_each_pair's_order": {"agree": 15, "disagree": 1, "too_close_to_tell": 5}, "mean_difference": 0.00271, "mean_absolute_difference_as_percent_of_the_mean_size": 37.3, "mean_absolute_difference_in_changes_between_members_as_percent_of_their_mean_size": 39.0}, "RPBE against r2SCAN": {"on_each_member's_sign": {"agree": 4, "disagree": 0, "too_close_to_tell": 3}, "on_each_pair's_order": {"agree": 16, "disagree": 0, "too_close_to_tell": 5}, "mean_difference": 0.0121, "mean_absolute_difference_as_percent_of_the_mean_size": 31.5, "mean_absolute_difference_in_changes_between_members_as_percent_of_their_mean_size": 25.7}}}]}